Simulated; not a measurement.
{"property": "segregation of a dopant, solute or vacancy to a planar fault", "host": "W", "host_structure": "bcc", "fault": "top of the slip by 1/2[1 1 -1] on (1 1 2)", "guest": "Si on a site of W", "series": ["Guests on sites of W at the top of the slip by 1/2[1 1 -1] on (1 1 2) in bcc W"], "definition": "A segregation energy is that of the cell with the guest at a site, less that with it at the reference, 11.1 Å from the fault's middle. A negative one means that the fault binds the guest. The crystal has slipped by 0.43 of the vector, where its energy is highest, so a negative one lowers the barrier to slip.", "method": "r²SCAN, with plane waves and PAW, in a fixed periodic cell of 102 sites, in which the faults lie 22 Å apart and the guest 9.0 Å from its images. The learned potential PET-MAD, which knows no charge, relaxed 15 starts, with the guest or its neighbours pushed off each site. r²SCAN relaxed every atom, from each ideal site, keeping each start's symmetry, with each atomic plane's centre held sideways. The plane waves faded out smoothly about a cutoff of 330 eV, with Gaussian smearing of 0.2 eV, and energies are taken to zero width. It was relaxed on 4×4×1 k-points, and its energy is on 7×7×2. The DFT code's search for lower electronic states ran on each final structure, on the coarser mesh, and included magnetic ones. PBEsol and RPBE repeated the main sites as single points on r²SCAN's structures, at 330 and 330 eV. The structures were scaled by 0.995 for PBEsol and 1.009 for RPBE, which brings the pure host to that functional's own volume. There is no spin–orbit coupling, and no vibration or temperature. Neighbours are listed out to 3.35 Å, or to 1.22 times the nearest one's distance if that is more.", "known_errors": "These segregation energies haven't been checked against measurements. Wider or longer cells, or denser k-meshes, moved the energies of ten substitutional solutes in nonmagnetic elemental metals by 0.005 eV (5%) on average, and at most by 0.02. Larger cells weren't tried in compounds. A search with three times the starts and no symmetry changed one of 13 cases drawn at random, none of them an interstitial, by over 0.01 eV. That was Ni in TiN, by 0.06, which can leave its site in several directions. A metal's expansion is an estimate, corrected by the finer mesh's stress and a guessed stiffness, and can differ by 0.05 Å from its relaxed structure's.", "segregation_energy_on_the_site_nearest_the_fault's_middle_eV": {"r2SCAN": -1.187, "PBEsol": -1.114, "RPBE": -1.116}, "agreement": "The methods agree on the sign. They span 0.073, or 6% of their mean size.", "sites": [{"height_ang": -0.75, "segregation_energy_eV": {"r2SCAN": -1.187, "PBEsol": -1.114, "RPBE": -1.116}, "r2SCAN": {"without_the_guest": {"neighbours_ang": "2 W at 2.713, 5 W at 2.743, 1 W at 2.869, 3 W at 3.168", "bader_charge_e": -0.03}, "neighbours_ang": "1 W at 2.606, 2 W at 2.646, 2 W at 2.679, 1 W at 2.693, 1 W at 2.775, 1 W at 2.925, 1 W at 3.017, 2 W at 3.096", "move_off_the_site_ang": 0.15, "bader_charge_e": -0.48, "segregation_on_the_coarser_mesh_eV": -1.207}}, {"height_ang": -2.04, "segregation_energy_eV": {"r2SCAN": -0.224, "PBEsol": -0.19, "RPBE": -0.196}, "r2SCAN": {"without_the_guest": {"neighbours_ang": "1 W at 2.736, 4 W at 2.743, 2 W at 2.747, 1 W at 2.869, 1 W at 3.162, 4 W at 3.169", "bader_charge_e": 0.03}, "neighbours_ang": "1 W at 2.705, 1 W at 2.717, 2 W at 2.739, 2 W at 2.747, 1 W at 2.789, 1 W at 2.821, 2 W at 3.125, 1 W at 3.138, 2 W at 3.151", "move_off_the_site_ang": 0.04, "bader_charge_e": -0.42, "segregation_on_the_coarser_mesh_eV": -0.262}}, {"height_ang": -3.34, "segregation_energy_eV": {"r2SCAN": 0.143}, "r2SCAN": {"without_the_guest": {"neighbours_ang": "1 W at 2.732, 2 W at 2.738, 5 W at 2.745, 1 W at 3.158, 2 W at 3.163, 3 W at 3.170", "bader_charge_e": 0.01}, "neighbours_ang": "1 W at 2.719, 1 W at 2.729, 2 W at 2.744, 2 W at 2.758, 2 W at 2.763, 1 W at 3.113, 1 W at 3.124, 2 W at 3.131, 2 W at 3.155", "move_off_the_site_ang": 0.02, "bader_charge_e": -0.4, "segregation_on_the_coarser_mesh_eV": 0.105}}, {"height_ang": -9.8, "segregation_energy_eV": {"r2SCAN": 0.017}, "r2SCAN": {"without_the_guest": {"neighbours_ang": "8 W at 2.744, 6 W at 3.169", "bader_charge_e": 0.0}, "neighbours_ang": "1 W at 2.739, 4 W at 2.751, 3 W at 2.754, 1 W at 3.134, 5 W at 3.144", "move_off_the_site_ang": 0.01, "bader_charge_e": -0.4, "segregation_on_the_coarser_mesh_eV": -0.007}}, {"height_ang": -11.09, "role": "the reference", "stands_at_eV": 0.0, "r2SCAN": {"without_the_guest": {"neighbours_ang": "8 W at 2.744, 6 W at 3.169", "bader_charge_e": 0.0}, "neighbours_ang": "2 W at 2.744, 6 W at 2.753, 6 W at 3.142", "move_off_the_site_ang": 0.0, "bader_charge_e": -0.4}}], "relaxation_volume_at_the_reference_from_the_cell's_pressure_r2SCAN_ang3": -3.3, "clean_fault_r2SCAN": {"energy_mJ_per_m2": 2019, "expansion_along_the_normal_ang": 0.19, "volume_for_each_site_ang3": 16.05}, "perfect_crystal_r2SCAN": {"space_group": "Im-3m (229)", "unstrained_cell_to_which_the_indices_refer": {"a_ang": 3.169, "b_ang": 3.169, "c_ang": 3.169, "alpha": 90.0, "beta": 90.0, "gamma": 90.0}, "bulk_modulus_at_fixed_shape_and_sites_GPa": 319}, "structures_r2SCAN": {"about": "The atoms are those nearest the guest, in Å from it, with z along the fault's normal.", "cell_ang": [[0.0, -8.963, 0.0], [8.233, 4.482, 0.0], [0.65, -2.241, 22.181]], "at_a_height_of_-0.75_ang": ["Si 0.000 0.000 0.000", "W 0.947 -0.001 -2.427", "W -0.870 2.233 -1.123", "W -0.873 -2.233 -1.122", "W -0.254 2.148 1.577", "W -0.255 -2.152 1.576", "W -2.689 0.003 0.150", "W 2.771 -0.002 0.142", "W 0.677 -0.001 2.845", "W -1.793 0.000 -2.426", "W 1.843 -2.227 -1.109", "W 1.847 2.226 -1.106", "W -2.089 0.000 2.976", "W 2.527 2.271 1.668", "W 2.534 -2.269 1.667", "W -2.980 -2.226 1.650", "W -2.983 2.228 1.650", "W 0.030 2.246 -3.708", "W 0.029 -2.246 -3.709", "W -3.627 -2.235 -1.131", "W -3.627 2.236 -1.131", "W 3.688 -0.001 -2.430", "W 0.061 4.480 0.166", "W 3.420 0.000 2.913", "W -1.144 2.238 4.214", "W -1.144 -2.238 4.213", "W 1.589 2.238 4.222", "W 1.589 -2.238 4.221"], "at_the_reference": ["Si 0.000 0.000 0.000", "W 0.913 0.000 -2.587", "W -0.913 0.000 2.587", "W 0.914 2.251 1.293", "W -0.914 -2.251 -1.293", "W 0.915 -2.252 1.293", "W 2.754 -0.001 0.000", "W -0.915 2.252 -1.293", "W -2.754 0.001 0.000", "W 1.817 0.000 2.561", "W -1.817 0.000 -2.561", "W 1.821 -2.220 -1.279", "W -1.821 2.220 1.279", "W 1.821 2.219 -1.279", "W -1.821 -2.219 1.279", "W 3.651 -2.239 1.293", "W -3.651 2.239 -1.293", "W 3.651 2.240 1.293", "W -3.651 -2.240 -1.293", "W -0.001 -2.245 -3.873", "W 0.001 2.245 3.873", "W 0.000 2.244 -3.873", "W 0.000 -2.244 3.873", "W -3.662 0.000 2.582", "W 3.662 0.000 -2.582", "W 0.000 4.482 0.000"]}, "run_times": ["r²SCAN relaxation of the perfect crystal, in the DFT code (1 atoms): 11 s on 8 vCPUs (AMD EPYC).", "r²SCAN single points of the perfect crystal, in the DFT code (17 atoms): 306 s on 8 vCPUs (AMD EPYC).", "r²SCAN relaxations and single points along a slip, in the DFT code, 2 runs (17 atoms): 165 to 1,400 s each on 16 vCPUs (AMD EPYC).", "a search of a guest's sites and forms on the learned potential PET-MAD (102 atoms): 44 s on 16 vCPUs (AMD EPYC).", "r²SCAN runs of the wide cell without a guest, in the DFT code, 2 runs (102 atoms): 211 to 457 s each on 16 vCPUs (AMD EPYC, AMD EPYC 9755).", "r²SCAN relaxation and single point of a guest at one site, in the DFT code, 5 runs (102 atoms): 1,534 to 2,335 s each on 16 vCPUs (AMD EPYC 9755, Intel Xeon 6975P-C).", "PBEsol search for the perfect crystal's volume, in the DFT code (1 atoms): 5 s on 8 vCPUs (AMD EPYC).", "PBEsol single points on r²SCAN's structures, in the DFT code, 3 runs (102 atoms): 535 to 861 s each on 16 vCPUs (AMD EPYC, AMD EPYC 9755, Intel Xeon).", "RPBE search for the perfect crystal's volume, in the DFT code (1 atoms): 5 s on 8 vCPUs (AMD EPYC).", "RPBE single points on r²SCAN's structures, in the DFT code, 3 runs (102 atoms): 609 to 796 s each on 16 vCPUs (Intel Xeon, Intel Xeon 6975P-C)."]}